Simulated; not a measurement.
{"material": "P6₃/mmc Ru(0001) on P6₃/mmc MoTe₂(0001)", "family": "metals on semiconductors and insulators", "design": {"substrate": "MoTe2", "film": "Ru", "fit": 1}, "method": "One abrupt interface between two stoichiometric slabs in vacuum, at 0 K, with the film strained to the substrate. Indices are on the axes of each space group's standard setting. Each crystal was relaxed beforehand in r²SCAN+rVV10 in VASP. The learned potential PET-MAD ranked its faces and endings, and with D3 chose the arrangement, and but for magnetic metals and some other magnets set the film's thinning and inner displacements and each slab's far face, which DFT holds as they are. r²SCAN+rVV10 in our DFT code (PAW, 480 eV, dipole correction) relaxed up to 6 Å on each side of the interface, and the same atoms of each slab alone, for up to three pairs of endings. The values are those of the pair with the highest work of separation less the cost of its two cuts, which is the potential's less what the bare slabs gain in DFT. Band edges are those of the unstrained bulk crystals in HSE06, plus any spin–orbit shift from r²SCAN in VASP, lined up by the atoms' potentials in each slab's middle, and followed to the interface along any field there.", "check_against_measurements": {"summary": "The barriers were compared with published measurements on 249 pairs, whatever face was measured and with a pair's two barriers related by its measured gap, and were 0.45 eV off for electrons and 0.53 for holes (root mean square), with the largest misses on wide gaps. Their differences between two substrates under one metal beat predicting none, though for electrons only narrowly without the gaps of over 5 eV, but those between two metals on one substrate didn't: they were 0.44 eV off against 0.38, though 70% of those measured at 0.2 eV or more had the right sign. The works were compared with those of 62 pairs, mostly from liquid drops on ceramics or glass and then raised by 28% (the median by which the solid metals' calculated surface energies exceed their liquids' measured surface tensions), and were 0.76 J/m² too high on average, most of all on nitrides, SiC and diamond, and their differences were worse than predicting none (1.04 against 0.54 J/m²). The dipole is unchecked. Where two metals' barriers were calculated to differ by 0.65 eV or more, the measured difference was typically a third of that, so a ranking of metals is the calculation's, and may not hold in real contacts. The 25 electron barriers that were calculated at 0.6 eV or less, with 1.5 eV or more for holes, were 0.5 eV too low on average. About a fifth of the library was added after this comparison: most of its magnets, ordered alloys and semimetals, every crystal of over 24 atoms, and those with Pr, Nd or a noble gas. Eleven electron barriers with those metals, seven of them Cr's, were then 0.77 eV off, or 0.43 without Cr on BN, which was 2.2 eV too low. Three more were stopped unfinished.", "properties": {"electron barrier": {"bar": "missed, with an error in a change of substrate of 0.63 eV, against a bar of 0.40 and 1.31 for predicting no change", "least_change_taken_as_resolved": "0.65 eV"}, "hole barrier": {"bar": "missed, with an error in a change of substrate of 0.80 eV, against a bar of 0.40 and 1.71 for predicting no change", "least_change_taken_as_resolved": "0.8 eV"}}, "failed": {"a barrier's change between two metals on one substrate": "an error of 0.44 eV, against a bar of 0.40 and 0.38 for predicting no change", "work of separation": "an error in a change of 1.04 J/m², against a bar of 0.45 and 0.54 for predicting no change"}}, "known_limit": "Against measurements of liquid metals on crystals with a gap, this method's works of separation did worse than predicting no change. They are those of ideal, clean faces, and can be many times the measured ones, above all on diamond, SiC and nitrides.", "warnings": ["Nothing tests how far the two crystals would react in time, or whether this interface could be grown. Other faces, endings or oxygen contents can give very different values."], "substrate": {"formula": "MoTe2", "space_group": "P6_3/mmc", "lattice_lengths_A": [3.546, 3.546, 14.239], "face": "(0001)", "cells_in_the_ending": 1, "outer_planes_before_relaxing": "Te, Mo at 1.8 Å", "on_the_relaxed_bare_face": "each element's outermost atom lies at a depth of 0.0 Å for Te and 1.8 Å for Mo", "hse06_gap_eV": 1.21, "r2scan_rvv10_gap_without_spin_orbit_coupling_eV": 0.9, "spin_orbit_coupling_included": true, "bare_ionisation_energy_eV": 5.14, "bare_electron_affinity_eV": 3.93}, "film": {"formula": "Ru", "space_group": "P6_3/mmc", "lattice_lengths_A": [2.699, 2.699, 4.267], "face": "(0001)", "cells_in_the_ending": 1, "outer_planes_before_relaxing": "Ru, Ru at 2.1 Å", "note": "The lattice lengths are the unstrained crystal's, and the bare levels the strained film's.", "bare_work_function_eV": 5.17}, "fit": "7 cells of Ru(0001) on 4 of MoTe₂(0001), with [1-540] along [11-20], in 43.6 Å² and 90 atoms; the film is strained by −0.7% and −0.7% in the plane and +0.5% along its normal", "values": {"electron_barrier_eV": 0.47, "hole_barrier_eV": 0.74, "work_of_separation_J_per_m2": 1.6, "shortest_distance_across_A": 2.62, "interface_dipole_eV": 0.77}, "standard_errors": {}, "definitions": {"electron_barrier_eV": "The substrate's conduction edge less the Fermi level.", "hole_barrier_eV": "The Fermi level less the substrate's valence edge.", "work_of_separation_J_per_m2": "The energy to part the interface into two relaxed slabs, with the film still strained.", "shortest_distance_across_A": "The shortest distance between an atom of the substrate and one of the film.", "interface_dipole_eV": "How far joining raises the film's levels against the substrate's, from where a common vacuum level puts them."}, "search": ["the learned potential PET-MAD, with D3's dispersion, relaxed 32 placings, and has a work of separation of 1.74 J/m² for this one", "MoTe₂ ends, before relaxing and in one cell of its face, in Te, Mo at 1.8 Å", "Ru ends, before relaxing and in one cell of its face, in Ru, Ru at 2.1 Å"], "other_endings": [], "bonding": "shortest distance across 2.62 Å (Ru–Te, the film's atom first); contacts within 1.17 times their covalent radii and 0.7 Å of both atoms' shortest: Ru–Te 16.1 per nm² at 2.62–2.81 Å", "structure": {"cell_A": [[7.092, 0.0, 0.0], [-3.546, 6.142, 0.0], [0.0, 0.0, 51.2]], "symbols": "Te Mo Te Te Mo Te Te Mo Te Te Mo Te Te Mo Te Te Mo Te Te Mo Te Te Mo Te Te Mo Te Te Mo Te Te Mo Te Te Mo Te Te Mo Te Te Mo Te Te Mo Te Te Mo Te Ru Ru Ru Ru Ru Ru Ru Ru Ru Ru Ru Ru Ru Ru Ru Ru Ru Ru Ru Ru Ru Ru Ru Ru Ru Ru Ru Ru Ru Ru Ru Ru Ru Ru Ru Ru Ru Ru Ru Ru Ru Ru", "substrate_atoms": 48, "positions_from_the_learned_potential_A": [[1.77, 1.02, 6.64], [-0.01, 2.05, 8.43], [1.77, 1.02, 10.23], [0.0, 2.05, 13.7], [1.77, 1.02, 15.5], [0.0, 2.05, 17.3], [1.77, 1.02, 20.82], [0.0, 2.05, 22.62], [1.77, 1.02, 24.42], [0.02, 2.03, 27.89], [1.74, 0.99, 29.69], [0.0, 2.03, 31.56], [-0.0, 4.09, 6.64], [-1.78, 5.12, 8.43], [-0.01, 4.09, 10.23], [-1.77, 5.12, 13.7], [0.0, 4.09, 15.5], [-1.77, 5.12, 17.3], [0.0, 4.09, 20.82], [-1.77, 5.12, 22.62], [0.0, 4.09, 24.42], [-1.72, 5.12, 27.89], [0.04, 4.07, 29.7], [-1.7, 5.13, 31.55], [5.31, 1.02, 6.64], [3.54, 2.05, 8.43], [5.31, 1.02, 10.23], [3.55, 2.05, 13.7], [5.32, 1.02, 15.5], [3.55, 2.05, 17.3], [5.32, 1.02, 20.82], [3.55, 2.05, 22.62], [5.32, 1.02, 24.42], [3.59, 2.03, 27.95], [5.42, 0.94, 29.69], [3.59, 2.03, 31.36], [3.54, 4.09, 6.64], [1.77, 5.12, 8.43], [3.54, 4.09, 10.23], [1.77, 5.12, 13.7], [3.55, 4.09, 15.5], [1.77, 5.12, 17.3], [3.55, 4.09, 20.82], [1.77, 5.12, 22.62], [3.55, 4.09, 24.42], [1.81, 5.07, 27.89], [3.6, 4.15, 29.68], [1.83, 5.05, 31.56], [4.6, 3.21, 44.56], [4.09, 4.67, 42.5], [4.6, 3.21, 40.34], [4.09, 4.67, 38.22], [4.6, 3.21, 36.06], [4.1, 4.68, 34.0], [2.58, 4.96, 44.56], [5.61, 0.29, 42.5], [2.57, 4.96, 40.34], [5.62, 0.29, 38.22], [2.57, 4.96, 36.06], [5.61, 0.28, 34.0], [2.07, 2.33, 44.56], [1.56, 3.8, 42.5], [2.07, 2.33, 40.34], [1.56, 3.79, 38.22], [2.07, 2.33, 36.06], [1.57, 3.8, 34.0], [4.1, 0.58, 44.56], [3.59, 2.04, 42.5], [4.09, 0.58, 40.34], [3.59, 2.04, 38.22], [4.09, 0.58, 36.06], [3.59, 2.04, 33.96], [0.04, 4.09, 44.56], [-0.46, 5.55, 42.5], [0.04, 4.09, 40.34], [-0.46, 5.55, 38.22], [0.04, 4.09, 36.06], [-0.48, 5.56, 34.0], [-0.46, 1.46, 44.56], [-0.97, 2.92, 42.5], [-0.46, 1.45, 40.34], [-0.97, 2.92, 38.22], [-0.47, 1.46, 36.06], [-0.97, 2.91, 34.0], [-1.98, 5.84, 44.56], [1.06, 1.16, 42.5], [-1.98, 5.84, 40.34], [1.05, 1.16, 38.22], [-1.98, 5.84, 36.06], [1.05, 1.17, 34.0]], "relaxed_positions_A": [[1.77, 1.02, 6.64], [-0.01, 2.05, 8.43], [1.77, 1.02, 10.23], [0.0, 2.05, 13.7], [1.77, 1.02, 15.5], [0.0, 2.05, 17.3], [1.77, 1.02, 20.82], [0.0, 2.05, 22.62], [1.77, 1.02, 24.42], [0.02, 2.04, 27.89], [1.75, 0.99, 29.69], [0.0, 2.05, 31.56], [-0.0, 4.09, 6.64], [-1.78, 5.12, 8.43], [-0.01, 4.09, 10.23], [-1.77, 5.12, 13.7], [0.0, 4.09, 15.5], [-1.77, 5.12, 17.3], [0.0, 4.09, 20.82], [-1.77, 5.12, 22.62], [0.0, 4.09, 24.42], [-1.74, 5.11, 27.89], [0.03, 4.08, 29.69], [-1.71, 5.12, 31.55], [5.31, 1.02, 6.64], [3.54, 2.05, 8.43], [5.31, 1.02, 10.23], [3.55, 2.05, 13.7], [5.32, 1.02, 15.5], [3.55, 2.05, 17.3], [5.32, 1.02, 20.82], [3.55, 2.05, 22.62], [5.32, 1.02, 24.42], [3.58, 2.03, 27.94], [5.39, 0.98, 29.7], [3.58, 2.04, 31.38], [3.54, 4.09, 6.64], [1.77, 5.12, 8.43], [3.54, 4.09, 10.23], [1.77, 5.12, 13.7], [3.55, 4.09, 15.5], [1.77, 5.12, 17.3], [3.55, 4.09, 20.82], [1.77, 5.12, 22.62], [3.55, 4.09, 24.42], [1.8, 5.1, 27.89], [3.58, 4.14, 29.69], [1.8, 5.07, 31.55], [4.6, 3.21, 44.57], [4.09, 4.67, 42.51], [4.59, 3.21, 40.36], [4.09, 4.68, 38.2], [4.61, 3.22, 36.08], [4.11, 4.69, 34.01], [2.57, 4.96, 44.57], [5.61, 0.29, 42.51], [2.57, 4.96, 40.36], [5.61, 0.29, 38.2], [2.58, 4.96, 36.06], [5.62, 0.27, 34.01], [2.06, 2.33, 44.57], [1.56, 3.8, 42.51], [2.06, 2.33, 40.36], [1.56, 3.8, 38.2], [2.05, 2.34, 36.08], [1.58, 3.8, 34.01], [4.09, 0.58, 44.57], [3.58, 2.04, 42.51], [4.09, 0.58, 40.36], [3.58, 2.04, 38.19], [4.09, 0.56, 36.08], [3.59, 2.04, 34.0], [0.04, 4.09, 44.57], [-0.47, 5.55, 42.51], [0.04, 4.09, 40.36], [-0.47, 5.55, 38.2], [0.04, 4.09, 36.09], [-0.48, 5.56, 34.01], [-0.47, 1.46, 44.57], [-0.98, 2.92, 42.51], [-0.47, 1.45, 40.36], [-0.97, 2.92, 38.2], [-0.47, 1.45, 36.06], [-0.98, 2.9, 34.01], [-1.99, 5.84, 44.57], [1.05, 1.16, 42.51], [-1.99, 5.84, 40.36], [1.05, 1.16, 38.2], [-1.99, 5.85, 36.06], [1.04, 1.16, 34.01]], "largest_force_eV_per_A": 0.054}, "run_times": ["structure search with the learned potential PET-MAD and D3 (90 atoms): 107 s on 16 vCPUs (AMD EPYC).", "r²SCAN+rVV10 potentials and edges of a bulk crystal in our DFT code (6 atoms): 4 s on 16 vCPUs (AMD EPYC).", "HSE06 band edges of a bulk crystal in our DFT code (6 atoms): 31 s on 16 vCPUs (Intel Xeon).", "r²SCAN+rVV10 relaxation of a slab in our DFT code, 3 runs (42 to 90 atoms): 66 to 457 s each on 16 vCPUs (AMD EPYC, Intel Xeon).", "r²SCAN+rVV10 single point of a slab in our DFT code, 3 runs (42 to 90 atoms): 83 to 469 s each on 16 vCPUs (AMD EPYC, Intel Xeon)."]}